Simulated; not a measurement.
{"material": "amorphous Al₆₁Si₃₉ oxide", "family": "silicate, aluminate and oxynitride glasses", "design": {"Al": 61, "Mg": 0, "Sr": 0, "La": 0, "Y": 0, "Sc": 0, "Ta": 0, "Ti": 0, "nitrogen": 0}, "nominal_atomic_percent": {"Al": 22.64, "Si": 14.47, "O": 62.89}, "method": "One small cell of this glass, which a learned potential quenched from the melt. r²SCAN in the DFT code relaxed the atoms without spin, in a cell whose volume the potential had set, and HSE06 was run on the result. A gap lies between a cell's highest filled and lowest empty levels at Γ, so tail and defect states count. The formation energy is from the elements' crystals and O₂ and N₂ molecules, with no correction. The quench is many orders of magnitude faster than any real melt's, and the glass has no hydrogen or pores, so a deposited film may be denser or lighter. This composition may crystallise or unmix when it is really melted.", "check_against_measurements": "None of these values has been checked against measurements.", "atoms_in_the_cell": {"Al": 18, "O": 49, "Si": 11}, "shows_crystalline_order": false, "formation_energy_ev_per_atom": -3.023, "r2scan_gap_ev": 4.802, "hse06_gap_ev": 5.919, "relaxation": {"converged": true, "steps": 5, "energy_change_ev": -0.072, "largest_force_left_ev_per_angstrom": 0.044}, "structure_from_the_learned_potential": {"cubic_cell_side_angstrom": 10.004, "positions_angstrom": {"Al": [[8.412, 4.237, 0.867], [0.566, 3.492, 3.207], [6.473, 8.058, 4.143], [2.518, 3.295, 1.154], [6.831, 6.267, 1.581], [2.779, 2.494, 5.59], [6.113, 1.742, 8.391], [0.654, 8.182, 9.005], [6.331, 4.963, 7.577], [4.899, 4.678, 0.46], [2.866, 0.822, 3.189], [1.09, 0.669, 1.233], [1.528, 8.077, 3.448], [1.887, 5.942, 1.082], [3.161, 4.865, 8.089], [9.135, 0.338, 9.377], [1.664, 9.842, 6.038], [0.147, 4.452, 5.757]], "O": [[7.311, 6.561, 3.404], [7.801, 1.353, 8.794], [6.948, 7.524, 0.413], [1.337, 8.488, 7.361], [9.04, 3.14, 2.141], [1.086, 6.863, 9.942], [1.745, 3.774, 8.178], [7.342, 6.32, 8.067], [6.904, 3.308, 7.942], [3.994, 5.618, 4.229], [2.697, 0.791, 4.896], [0.832, 9.719, 9.79], [5.203, 1.526, 9.817], [1.262, 3.313, 4.88], [6.691, 4.604, 0.818], [9.443, 4.83, 4.083], [2.186, 8.072, 5.132], [4.959, 7.972, 3.295], [1.974, 1.987, 0.01], [8.866, 8.539, 8.896], [2.159, 1.395, 7.117], [4.979, 5.999, 1.731], [4.294, 0.777, 2.257], [10.004, 7.324, 3.362], [4.905, 4.843, 8.668], [1.397, 4.483, 1.978], [5.448, 0.876, 7.048], [5.887, 4.863, 5.884], [2.97, 6.459, 7.375], [6.742, 1.817, 1.942], [7.832, 9.083, 3.855], [8.641, 1.451, 3.882], [3.474, 4.011, 6.469], [8.75, 5.761, 1.672], [7.817, 0.203, 6.228], [1.741, 9.576, 2.526], [1.704, 2.07, 2.432], [9.117, 3.523, 6.754], [3.031, 4.881, 0.178], [9.195, 0.782, 1.248], [5.898, 8.456, 5.713], [4.339, 3.217, 1.434], [9.046, 3.772, 9.401], [9.98, 1.693, 8.369], [6.476, 8.847, 8.191], [4.173, 2.981, 4.462], [0.151, 9.8, 5.181], [0.684, 6.053, 6.181], [2.606, 6.94, 2.452]], "Si": [[4.153, 6.642, 2.995], [8.592, 2.86, 8.146], [8.944, 6.16, 3.252], [5.186, 1.76, 1.388], [4.511, 4.392, 5.207], [8.629, 0.077, 4.816], [1.528, 2.216, 8.414], [7.382, 7.709, 8.89], [1.834, 7.12, 6.477], [8.298, 1.677, 2.325], [6.363, 9.584, 6.734]]}}, "structure_relaxed_by_dft": {"cubic_cell_side_angstrom": 10.004, "positions_angstrom": {"Al": [[8.408, 4.252, 0.849], [0.545, 3.49, 3.221], [6.466, 8.1, 4.133], [2.53, 3.297, 1.172], [6.833, 6.283, 1.569], [2.768, 2.482, 5.6], [6.124, 1.748, 8.391], [0.643, 8.171, 9.019], [6.328, 4.961, 7.572], [4.892, 4.681, 0.456], [2.901, 0.836, 3.211], [1.114, 0.674, 1.237], [1.534, 8.072, 3.447], [1.88, 5.934, 1.085], [3.164, 4.858, 8.055], [9.144, 0.339, 9.386], [1.659, 9.835, 6.049], [0.116, 4.441, 5.762]], "O": [[7.313, 6.599, 3.394], [7.805, 1.358, 8.826], [6.957, 7.544, 0.411], [1.313, 8.47, 7.362], [9.033, 3.148, 2.123], [1.053, 6.839, 9.95], [1.755, 3.77, 8.201], [7.324, 6.331, 8.059], [6.918, 3.319, 7.967], [4.015, 5.562, 4.186], [2.703, 0.778, 4.913], [0.839, 9.706, 9.803], [5.21, 1.535, 9.815], [1.241, 3.309, 4.885], [6.694, 4.622, 0.79], [9.419, 4.837, 4.079], [2.174, 8.057, 5.137], [4.945, 7.966, 3.304], [1.979, 1.98, 0.024], [8.869, 8.544, 8.892], [2.158, 1.398, 7.132], [4.984, 6.013, 1.71], [4.313, 0.764, 2.252], [0.004, 7.321, 3.352], [4.892, 4.833, 8.66], [1.393, 4.48, 1.997], [5.457, 0.902, 7.035], [5.863, 4.831, 5.885], [2.956, 6.464, 7.381], [6.754, 1.789, 1.943], [7.814, 9.14, 3.824], [8.693, 1.478, 3.874], [3.456, 3.999, 6.449], [8.738, 5.774, 1.658], [7.807, 0.231, 6.208], [1.778, 9.578, 2.539], [1.729, 2.069, 2.445], [9.11, 3.481, 6.753], [3.028, 4.868, 0.208], [9.217, 0.785, 1.251], [5.909, 8.467, 5.713], [4.358, 3.215, 1.448], [9.069, 3.777, 9.398], [9.982, 1.683, 8.374], [6.483, 8.883, 8.191], [4.144, 2.938, 4.457], [0.149, 9.802, 5.183], [0.666, 6.036, 6.186], [2.614, 6.932, 2.454]], "Si": [[4.163, 6.627, 2.988], [8.589, 2.851, 8.163], [8.936, 6.169, 3.238], [5.2, 1.759, 1.386], [4.501, 4.347, 5.191], [8.628, 0.107, 4.815], [1.525, 2.217, 8.425], [7.371, 7.723, 8.876], [1.813, 7.11, 6.481], [8.31, 1.681, 2.32], [6.36, 9.604, 6.73]]}}, "run_times": ["a learned potential's quench at 7 K/ps in LAMMPS, 4 melts to a run, 4 runs (399 to 404 atoms): 2,974 to 3,330 s each on 4 vCPUs (Intel Xeon).", "a learned potential's quench of 6 small cells in LAMMPS (81 atoms): 166 s on 4 vCPUs (Intel Xeon).", "r²SCAN relaxation, 6 runs (78 to 81 atoms): 19 to 25 s each on 16 vCPUs (AMD EPYC).", "r²SCAN single point, 6 runs (78 to 81 atoms): 7 to 9 s each on 16 vCPUs (AMD EPYC).", "HSE06 single point, 6 runs (78 to 81 atoms): 13 to 23 s each on 16 vCPUs (AMD EPYC, Intel Xeon)."]}